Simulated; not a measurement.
{"material": "F-43m AlAs(110) on Pnma Nd₂S₃(101)", "family": "junctions of semiconductors and insulators", "design": {"substrate": "Nd2S3", "film": "AlAs", "fit": 1}, "method": "One abrupt interface between two stoichiometric slabs in vacuum, at 0 K, with the film strained to the substrate. Indices are on the axes of each space group's standard setting. Each crystal was relaxed beforehand in r²SCAN+rVV10 in VASP. The learned potential PET-MAD ranked its faces and endings, and with D3 chose the arrangement, and but for magnetic metals and some other magnets set the film's thinning and inner displacements and each slab's far face, which DFT holds as they are. r²SCAN+rVV10 in our DFT code (PAW, 480 eV, dipole correction) relaxed up to 6 Å on each side of the interface, and the same atoms of each slab alone, for up to three pairs of endings. The values are those of the pair with the highest work of separation less the cost of its two cuts, which is the potential's less what the bare slabs gain in DFT. Band edges are those of the unstrained bulk crystals in HSE06, plus any spin–orbit shift from r²SCAN in VASP, lined up by the atoms' potentials in each slab's middle, and followed to the interface along any field there.", "check_against_measurements": {"summary": "The valence offsets were compared with published measurements on 103 pairs, whatever face was measured, and the conduction offsets on 40, many of them derived from measured gaps. They were 0.91 and 0.93 eV off (root mean square). Half of the valence offsets were within 0.38 eV, but 19 missed by over 1 eV, and the worst by 3.9 eV. Sorted afterwards, those with a face that is said to be made neutral by a partly filled plane, or with a warning of a field, did no better than predicting no change, and those with a gap of over 6 eV were about 1.2 eV off. The work and the dipole are unchecked. About a fifth of the library was added after this comparison: most of its magnets, ordered alloys and semimetals, every crystal of over 24 atoms, and those with Pr, Nd or a noble gas.", "properties": {"valence offset": {"bar": "missed, with a mean error in a change of 0.92 eV, against a bar of 0.35 and 1.76 for predicting no change", "least_change_taken_as_resolved": "0.95 eV"}, "conduction offset": {"bar": "missed, with a mean error in a change of 0.70 eV, against a bar of 0.35 and 1.42 for predicting no change", "least_change_taken_as_resolved": "0.95 eV"}}}, "known_limit": "Our DFT code often warns that a k-mesh, which is shifted off Γ, lacks the crystal's symmetry. For 107 bulk crystals with that warning, the HSE06 gaps were within 0.1 eV of VASP's. Its effect on the slabs is untested.", "warnings": ["The 4f electrons of Nd are held in the core, as for a trivalent atom, by pslibrary's PAW files with an added f projector that was set by agreement with VASP.", "In real Nd₂S₃, 4f levels can lie inside this gap, which may then be narrower, and neither code has them.", "Nothing tests how far the two crystals would react in time, or whether this interface could be grown. Other faces, endings or oxygen contents can give very different values."], "substrate": {"formula": "Nd2S3", "space_group": "Pnma", "lattice_lengths_A": [7.478, 4.044, 15.62], "face": "(101)", "cells_in_the_ending": 1, "outer_planes_before_relaxing": "Nd, S₂ at 0.8 Å, NdS at 1.8 Å, Nd₂ at 2.6 Å", "on_the_relaxed_bare_face": "each element's outermost atom lies at a depth of 0.0 Å for Nd and 0.2 Å for S", "hse06_gap_eV": 1.43, "r2scan_rvv10_gap_without_spin_orbit_coupling_eV": 1.03, "spin_orbit_coupling_included": true, "bare_ionisation_energy_eV": 5.17, "bare_electron_affinity_eV": 3.74}, "film": {"formula": "AlAs", "space_group": "F-43m", "lattice_lengths_A": [5.667, 5.667, 5.667], "face": "(110)", "cells_in_the_ending": 1, "outer_planes_before_relaxing": "AlAs, AlAs at 2.0 Å", "on_the_relaxed_bare_face": "each element's outermost atom lies at a depth of 0.0 Å for As and 0.7 Å for Al", "note": "The lattice lengths are the unstrained crystal's, and the bare levels the strained film's.", "hse06_gap_eV": 1.98, "r2scan_rvv10_gap_without_spin_orbit_coupling_eV": 1.76, "spin_orbit_coupling_included": true, "bare_ionisation_energy_eV": 5.8, "bare_electron_affinity_eV": 3.82}, "fit": "3 cells of AlAs(110) on 1 of Nd₂S₃(101), with [1-10] along [010], in 70.0 Å² and 134 atoms; the film is strained by +1.9% and +0.9% in the plane and −0.8% along its normal", "values": {"valence_offset_eV": 0.17, "conduction_offset_eV": 0.72, "work_of_separation_J_per_m2": 0.78, "shortest_distance_across_A": 2.3, "interface_dipole_eV": 0.8, "alignment": "staggered (type II), with the lower conduction edge in Nd₂S₃ and the higher valence edge in AlAs"}, "standard_errors": {}, "definitions": {"valence_offset_eV": "The film's valence edge less the substrate's.", "conduction_offset_eV": "The film's conduction edge less the substrate's.", "work_of_separation_J_per_m2": "The energy to part the interface into two relaxed slabs, with the film still strained.", "shortest_distance_across_A": "The shortest distance between an atom of the substrate and one of the film.", "interface_dipole_eV": "How far joining raises the film's levels against the substrate's, from where a common vacuum level puts them."}, "search": ["the learned potential PET-MAD, with D3's dispersion, relaxed 32 placings, and has a work of separation of 0.79 J/m² for this one", "Nd₂S₃ ends, before relaxing and in one cell of its face, in Nd, S₂ at 0.8 Å, NdS at 1.8 Å, Nd₂ at 2.6 Å", "AlAs ends, before relaxing and in one cell of its face, in AlAs, AlAs at 2.0 Å", "the potential has no spin, and was given La in place of Nd"], "other_endings": [], "bonding": "shortest distance across 2.30 Å (Al–S, the film's atom first); contacts within 1.17 times their covalent radii and 0.7 Å of both atoms' shortest: Al–S 2.9 per nm² at 2.30–2.36 Å, As–Nd 4.3 per nm² at 2.97–3.72 Å", "structure": {"cell_A": [[4.044, 0.0, 0.0], [0.0, 17.318, 0.0], [0.0, 0.0, 60.48]], "symbols": "Nd S S S Nd Nd Nd S S S S S S Nd Nd Nd S S Nd S S Nd S S Nd Nd Nd S S S S S S Nd Nd Nd S S Nd S S Nd S S Nd Nd Nd S S S S S S Nd Nd Nd S S Nd S S Nd S S Nd Nd Nd S S S S S S Nd Nd Nd S S S Nd Al As Al As Al As Al As Al As Al As Al As Al As Al As Al As Al As Al As Al As Al As Al As Al As Al As Al As Al As Al As Al As Al As Al As Al As Al As Al As Al As", "substrate_atoms": 80, "positions_from_the_learned_potential_A": [[1.01, 9.82, 7.79], [3.03, 11.87, 8.01], [3.03, 7.91, 8.06], [3.03, 4.72, 8.95], [1.01, 2.8, 9.61], [1.01, 12.85, 9.98], [1.01, 6.62, 10.03], [1.01, 15.52, 10.18], [3.04, 1.2, 10.54], [1.01, 9.79, 10.57], [3.03, 12.82, 11.94], [1.01, 4.17, 12.07], [3.04, 7.07, 12.08], [3.04, 15.9, 12.09], [3.03, 9.92, 12.6], [3.04, 2.45, 13.22], [1.01, 0.46, 13.35], [1.01, 14.79, 14.21], [1.01, 6.34, 14.3], [1.01, 11.04, 14.31], [3.03, 8.33, 15.11], [3.03, 13.03, 15.11], [3.03, 4.59, 15.2], [3.03, 1.57, 16.01], [1.01, 16.87, 16.19], [1.01, 9.45, 16.79], [1.01, 3.44, 17.06], [1.01, 12.3, 17.17], [3.03, 15.22, 17.28], [1.01, 6.5, 17.4], [3.03, 9.64, 18.75], [1.01, 0.92, 18.88], [3.03, 3.84, 18.99], [3.03, 12.71, 19.1], [3.03, 6.69, 19.37], [3.03, 16.59, 19.96], [1.01, 14.58, 20.14], [1.01, 11.56, 20.96], [1.01, 3.12, 21.05], [1.01, 7.81, 21.05], [3.03, 5.1, 21.85], [3.03, 9.8, 21.85], [3.03, 1.36, 21.94], [3.03, 15.66, 22.76], [1.01, 13.64, 22.94], [1.01, 6.22, 23.53], [1.01, 0.21, 23.8], [1.01, 9.07, 23.91], [3.03, 11.99, 24.02], [1.01, 3.27, 24.15], [3.03, 6.41, 25.5], [1.01, 15.01, 25.62], [3.03, 0.61, 25.73], [3.03, 9.48, 25.84], [3.03, 3.46, 26.11], [3.03, 13.36, 26.71], [1.01, 11.35, 26.89], [1.01, 8.33, 27.7], [1.01, 17.2, 27.79], [1.01, 4.58, 27.8], [3.03, 1.87, 28.6], [3.03, 6.57, 28.6], [3.03, 15.45, 28.69], [3.03, 12.45, 29.59], [1.01, 10.47, 29.74], [1.01, 3.01, 30.31], [1.01, 14.38, 30.85], [1.01, 5.94, 30.72], [3.03, 8.84, 31.04], [1.01, 0.08, 31.01], [3.03, 3.09, 32.24], [1.01, 11.77, 32.43], [3.03, 14.74, 32.76], [3.03, 6.42, 32.73], [3.03, 0.11, 32.95], [3.03, 10.36, 33.55], [1.01, 8.35, 34.44], [1.01, 5.04, 34.15], [1.01, 1.52, 34.61], [3.04, 3.45, 35.16], [1.01, 12.57, 52.02], [3.04, 17.19, 52.69], [3.04, 15.89, 50.6], [1.02, 14.46, 50.5], [1.01, 12.98, 48.51], [3.04, 17.32, 48.55], [3.03, 15.89, 46.55], [1.01, 14.46, 46.55], [1.01, 13.0, 44.56], [3.03, 0.02, 44.56], [3.03, 15.89, 42.57], [1.01, 14.46, 42.57], [1.01, 12.92, 40.7], [3.03, 0.06, 40.59], [3.04, 15.8, 38.71], [1.01, 14.42, 38.8], [1.01, 12.75, 37.11], [3.04, 16.84, 36.58], [1.01, 1.02, 52.02], [3.04, 5.64, 52.69], [3.04, 4.35, 50.6], [1.02, 2.92, 50.5], [1.01, 1.44, 48.51], [3.04, 5.77, 48.55], [3.03, 4.34, 46.55], [1.01, 2.91, 46.55], [1.01, 1.45, 44.56], [3.03, 5.8, 44.56], [3.03, 4.34, 42.57], [1.01, 2.91, 42.57], [1.01, 1.5, 40.52], [3.03, 5.81, 40.61], [3.04, 4.42, 38.6], [1.01, 2.89, 38.39], [1.01, 0.82, 36.81], [3.03, 5.99, 36.76], [1.01, 6.79, 52.02], [3.04, 11.41, 52.69], [3.04, 10.12, 50.6], [1.02, 8.69, 50.5], [1.01, 7.21, 48.51], [3.04, 11.54, 48.55], [3.03, 10.11, 46.55], [1.01, 8.68, 46.55], [1.01, 7.23, 44.56], [3.03, 11.57, 44.56], [3.03, 10.11, 42.57], [1.01, 8.68, 42.57], [1.01, 7.27, 40.53], [3.04, 11.54, 40.59], [3.04, 10.15, 38.56], [1.01, 8.77, 38.53], [1.01, 7.3, 36.53], [3.03, 11.59, 36.49]], "relaxed_positions_A": [[1.01, 9.82, 7.79], [3.03, 11.87, 8.01], [3.03, 7.91, 8.06], [3.03, 4.72, 8.95], [1.01, 2.8, 9.61], [1.01, 12.85, 9.98], [1.01, 6.62, 10.03], [1.01, 15.52, 10.18], [3.04, 1.2, 10.54], [1.01, 9.79, 10.57], [3.03, 12.82, 11.94], [1.01, 4.17, 12.07], [3.04, 7.07, 12.08], [3.04, 15.9, 12.09], [3.03, 9.92, 12.6], [3.04, 2.45, 13.22], [1.01, 0.46, 13.35], [1.01, 14.79, 14.21], [1.01, 6.34, 14.3], [1.01, 11.04, 14.31], [3.03, 8.33, 15.11], [3.03, 13.03, 15.11], [3.03, 4.59, 15.2], [3.03, 1.57, 16.01], [1.01, 16.87, 16.19], [1.01, 9.45, 16.79], [1.01, 3.44, 17.06], [1.01, 12.3, 17.17], [3.03, 15.22, 17.28], [1.01, 6.5, 17.4], [3.03, 9.64, 18.75], [1.01, 0.92, 18.88], [3.03, 3.84, 18.99], [3.03, 12.71, 19.1], [3.03, 6.69, 19.37], [3.03, 16.59, 19.96], [1.01, 14.58, 20.14], [1.01, 11.56, 20.96], [1.01, 3.12, 21.05], [1.01, 7.81, 21.05], [3.03, 5.1, 21.85], [3.03, 9.8, 21.85], [3.03, 1.36, 21.94], [3.03, 15.66, 22.76], [1.01, 13.64, 22.94], [1.01, 6.22, 23.53], [1.01, 0.21, 23.8], [1.01, 9.07, 23.91], [3.03, 11.99, 24.02], [1.01, 3.27, 24.15], [3.03, 6.41, 25.5], [1.01, 15.01, 25.62], [3.03, 0.61, 25.73], [3.03, 9.48, 25.84], [3.03, 3.46, 26.11], [3.03, 13.36, 26.71], [1.01, 11.35, 26.89], [1.01, 8.33, 27.7], [1.01, 17.2, 27.79], [1.01, 4.58, 27.8], [3.03, 1.87, 28.6], [3.03, 6.57, 28.6], [3.03, 15.45, 28.69], [3.03, 12.44, 29.55], [1.01, 10.49, 29.7], [1.01, 3.03, 30.23], [1.01, 14.39, 30.79], [1.01, 5.95, 30.66], [3.03, 8.84, 30.95], [1.01, 0.09, 30.91], [3.03, 3.1, 32.1], [1.01, 11.77, 32.37], [3.03, 14.8, 32.65], [3.03, 6.46, 32.63], [3.03, 0.16, 32.8], [3.03, 10.33, 33.41], [1.01, 8.34, 34.31], [1.01, 5.08, 33.99], [1.01, 1.54, 34.49], [3.03, 3.48, 34.93], [1.01, 12.51, 51.91], [3.04, 17.13, 52.59], [3.04, 15.83, 50.5], [1.02, 14.4, 50.4], [1.01, 12.92, 48.41], [3.04, 17.26, 48.45], [3.03, 15.83, 46.45], [1.01, 14.4, 46.45], [1.01, 12.94, 44.46], [3.04, -0.04, 44.46], [3.03, 15.83, 42.47], [1.01, 14.4, 42.47], [1.01, 12.87, 40.58], [3.03, -0.01, 40.49], [3.03, 15.76, 38.58], [1.01, 14.36, 38.65], [1.01, 12.69, 36.94], [3.03, 16.83, 36.46], [1.01, 0.96, 51.91], [3.04, 5.58, 52.59], [3.04, 4.29, 50.5], [1.02, 2.86, 50.4], [1.01, 1.38, 48.41], [3.04, 5.71, 48.45], [3.03, 4.28, 46.45], [1.01, 2.85, 46.45], [1.01, 1.4, 44.46], [3.04, 5.74, 44.46], [3.03, 4.28, 42.47], [1.01, 2.85, 42.47], [1.01, 1.44, 40.42], [3.03, 5.76, 40.51], [3.03, 4.35, 38.5], [1.01, 2.84, 38.3], [1.01, 0.82, 36.68], [3.03, 5.91, 36.65], [1.01, 6.73, 51.91], [3.04, 11.35, 52.59], [3.04, 10.06, 50.5], [1.02, 8.63, 50.4], [1.01, 7.15, 48.41], [3.04, 11.48, 48.45], [3.03, 10.05, 46.45], [1.01, 8.62, 46.45], [1.01, 7.17, 44.46], [3.04, 11.51, 44.46], [3.03, 10.05, 42.47], [1.01, 8.62, 42.47], [1.01, 7.21, 40.42], [3.03, 11.47, 40.49], [3.03, 10.09, 38.43], [1.01, 8.69, 38.4], [1.01, 7.22, 36.38], [3.03, 11.5, 36.34]], "largest_force_eV_per_A": 0.057}, "run_times": ["structure search with the learned potential PET-MAD and D3 (134 atoms): 202 s on 16 vCPUs (AMD EPYC).", "r²SCAN+rVV10 potentials and edges of a bulk crystal in our DFT code, 2 runs (2 to 20 atoms): 4 to 6 s each on 16 vCPUs (AMD EPYC).", "HSE06 band edges of a bulk crystal in our DFT code (20 atoms): 16 s on 60 vCPUs (AMD EPYC).", "HSE06 band edges of a bulk crystal in our DFT code (2 atoms): 6 s on 16 vCPUs (AMD EPYC).", "r²SCAN+rVV10 relaxation of a slab in our DFT code, 3 runs (54 to 134 atoms): 36 to 672 s each on 16 vCPUs (Intel Xeon).", "r²SCAN+rVV10 single point of a slab in our DFT code, 3 runs (54 to 134 atoms): 67 to 245 s each on 16 vCPUs (Intel Xeon)."]}